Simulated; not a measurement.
{"formula": "Cs3K2AgBi2", "space_group": "R-3m", "property": "band gap", "method": {"name": "HSE06, without phonons or spin–orbit coupling, but for the values that name the coupling", "program": "dft", "known_error": "In our tests on 56 compounds of Tl, Pb or Bi, HSE06 without spin–orbit coupling missed the measured gap by 0.5 eV on average, and was usually too wide."}, "notes": ["The change that spin–orbit coupling makes to the gap is from HSE06 made self-consistent with it.", "The gap with the coupling is the one to compare with measurement.", "In our tests on 16 gaps under 4 eV, HSE06 with the coupling was 0.2 eV narrower than measured on average, and it can be 1 eV narrower in an ionic crystal.", "Coordinates of k are in the reciprocal axes of the conventional cell."], "values": {"band_gap_eV": 1.11, "gap_type": "indirect", "valence_top_at": "zone-boundary point k = (0, 0, 1.5)", "conduction_bottom_at": "Γ", "least_direct_gap_eV": 1.48, "least_direct_gap_at": "Γ", "band_gap_with_spin_orbit_eV": 0.64, "least_direct_gap_with_spin_orbit_eV": 1.05}, "structure": {"cell": {"a": 6.274, "c": 29.746}, "sites": [["Cs", "3a", 0, 0, 0], ["Cs", "6c", 0, 0, 0.1378], ["K", "6c", 0, 0, 0.2846], ["Ag", "3b", 0, 0, 0.5], ["Bi", "6c", 0, 0, 0.4074]], "relaxed_in": "r²SCAN+rVV10", "starting_structure": "a guess, made by putting other elements into another crystal's structure, and relaxing or resizing it with learned potentials"}, "ground_state": {"method": "r²SCAN+rVV10", "program": "dft", "energy_above_hull_meV_per_atom": 0, "band_gap_eV": 1.02, "band_gap_with_spin_orbit_eV": 0.63, "magnetic_order": "none"}, "run_times": {"this_property": ["HSE06 single point with band energies, 2 runs (8 atoms): 14 s (16 k-points, bands at 1 k-point) and 23 s (49 k-points, bands at 3 k-points) on 16 vCPUs (Intel Xeon).", "HSE06+SOC single point with band energies (8 atoms, 16 k-points, bands at 1 k-point): 79 s on 16 vCPUs (Intel Xeon).", "Together these used 31 vCPU-minutes."]}}